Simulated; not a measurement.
{"reaction": "MoHCp(CO)3 + HI → MoHI(CO)3 + CpH", "what": "Protolysis in the gas: the I of HI takes the place of Cp on Mo, and that leaves with its H.", "abbreviations": {"CpH": "cyclopentadiene, C5H6", "Cp": "cyclopentadienyl, C5H5"}, "about": "One reaction of two uncharged molecules in the gas. The first is a precursor for atomic layer or chemical vapour deposition, a fragment of one or the product of its earlier exchanges, and the other a co-reactant, etchant, by-product or radical that it may meet. Such reactions run where doses overlap, and are only analogues of those on a surface. The reaction was listed by rule, so the same pair may react faster in another way, and its molecules may never have been made. Each is taken as a monomer, though some, such as BH3 and many of Al's, dimerise. Formulas show which atoms are joined, and no multiple bonds.", "method": {"program": "PySCF 2.15.1, in Gaussian basis sets with density fitting. Elements beyond Kr have scalar-relativistic core potentials, and lighter ones no relativity.", "search": "The learned potential OrbMol-v2 searched each molecule's shapes, conformers and spins. It sought the path from random guesses with the bonds half made, and by drawing the free molecules together, and followed each saddle down on both sides. Isomers of one complex are taken to interconvert freely.", "structures": "The lowest few forms of each molecule and the lowest path's saddles were relaxed in ωB97X-D3(BJ), in def2-TZVP with def2-SVP on C and H. So were that path's intermediates, and the reactants' complex and the deepest one where the potential binds them by over 34 kJ/mol, in one whole spin. That functional also gave the harmonic vibrations (by finite differences), the dipoles, the Mayer bond orders and the Hirshfeld charges, whose free atoms are spherical, spin-restricted Hartree–Fock ones.", "energies": "Single points on those structures in def2-TZVPD, with no counterpoise correction. ωB97M-V is the main method, and each molecule has the spin that is lowest in it. Open shells are unrestricted, and so is a singlet saddle, pair's complex or molecule with a partly filled d shell, where ωB97X-D3(BJ) finds that lower. Those states were tested for stability only in that functional, from which the others start. The d⁰ molecules of Cr, Ru and Os were tested too, unless a doubt says otherwise, but are taken as open shells only where all four functionals prefer that by 8 kJ/mol or more, since exact exchange favours it. Other singlet molecules are restricted and untested. r²SCAN has no exact exchange, and usually puts barriers too low. Spin–orbit coupling is left out, but for the levels of free O, OH and halogen atoms, which are from separate first-order PBE0 runs in our DFT code.", "thermal_terms": "Ideal gases at 1 bar, of rigid rotors with unscaled harmonic vibrations, each in one conformer. The entropy of modes under about 100 cm⁻¹ is damped by Grimme's formula. All the methods share these terms.", "rates": "Transition-state theory from the free reactants over each saddle, with Eckart's tunnelling. That is in series with their meeting, as hard spheres 5 Å across, and with the products' parting, by detailed balance with such a meeting (or for a single product, with its falling apart at kT/h). They're forward rates, in the limit of high pressure, with any complex in a steady state. An error of 10 kJ/mol changes one eightfold at 300 °C. The shared entropies' error can be tenfold too, and isn't in the spread."}, "known_errors": ["Against measurements on small molecules, ωB97M-V missed three of our five marks. Its reaction enthalpies are off by 7 kJ/mol on average (8%) in 27 cases with no transition metal, which passed, and by 20 (24%) in 14 with one, which missed. Its 16 rates of abstraction are off threefold on average, which passed. Its 12 other rates are off twentyfold, and their changes between like cases by 106%, which missed. The worst are its only two of transition metals: Ti(NMe2)4 with NH3 is ten million times too slow, for no known reason, and Fe(CO)4 with H2, which changes spin, 20,000 times too fast. Its 20 activation energies are off by 7 kJ/mol (42%), which missed. In that order CCSD(T), which lacks that Ti case, is off by 6%, 16%, elevenfold, eightfold and 21%. Four more cases have no calculated rate. Nearly all the rates are of silanes and germanes, and none is of Mo, W, Ru, Rh or Ir, nor of an exchange between centres, a silylation, an addition to an oxo or a transfer of O.", "In 47 random cases with a rate, most of them small, a separate search from other random starts gave one over ten times higher in 1 (2%), by 300,000 times, and over ten times lower in 2.", "DFT refines only the potential's lowest saddle for a stage, unless that fails. "], "molecules": {"MoHCp(CO)3": {"spin": "singlet", "reacting_bonds": ["Mo–C 2.31 Å, order 0.43; summed over that group's 5 donor atoms, 1.96"], "charges_e": ["Mo +0.30"], "dipole_D": 3.69, "symmetry_number": 1}, "HI": {"spin": "singlet", "reacting_bonds": ["H–I 1.61 Å, order 0.99"], "dipole_D": 0.51, "symmetry_number": 1}, "MoHI(CO)3": {"spin": "singlet", "reacting_bonds": ["Mo–I 2.59 Å, order 1.03"], "charges_e": ["Mo +0.35"], "dipole_D": 1.1, "symmetry_number": 1}, "CpH": {"spin": "singlet", "reacting_bonds": ["H–C 1.11 Å, order 0.92"], "dipole_D": 0.49, "symmetry_number": 2}}, "reaction_enthalpy_at_298_K_kJ_mol": {"ωB97M-V": 134.6, "PW6B95-D3(BJ)": 126.8, "PBE0-D3(BJ)": 118.6, "r²SCAN-D4": 114.1, "range": "20.5 kJ/mol, 17% of their mean size", "signs": "agree"}, "of_which_zero_point_kJ_mol": 7.8, "reaction_entropy_at_298_K_J_mol_K": 47.5, "ωB97M-V_reaction_free_energy_at_1_bar_kJ_mol": {"100 °C": 116.8, "200 °C": 112.3, "300 °C": 107.9, "400 °C": 103.7}, "paths": [{"whole_spin": "singlet", "tries": 152, "path": "The lowest found. A lower one may exist.", "stages": [{"saddle_between": "the reactants' complex and the products' complex, by descents in DFT", "imaginary_mode_cm-1": "66i", "enthalpy_over_the_free_reactants_at_298_K_kJ_mol": {"ωB97M-V": 133.6, "PW6B95-D3(BJ)": 128.9, "PBE0-D3(BJ)": 124.1, "r²SCAN-D4": 123.9, "range": "9.7 kJ/mol, 8% of their mean size", "signs": "agree"}, "of_which_zero_point_kJ_mol": 8.6, "entropy_at_298_K_J_mol_K": -148.4, "parting": ["Mo–C 2.26 Å, order 0.49; summed over that group's 5 donor atoms, 1.97", "H–I 2.38 Å, order 0.27"], "forming": ["Mo–I 3.83 Å, order 0.18", "H–C 1.20 Å, order 0.66"], "other_bonds_between_the_two": ["Mo–H 2.12 Å, order 0.15"], "charge_on_the_first_reactants_atoms_e": 0.53, "structure_Å": "Mo 0.00 0.00 0.00; C -0.53 0.80 -2.10; H -0.96 0.84 -3.11; C -1.03 1.73 -1.04; H -2.08 1.97 -0.88; C 0.07 2.31 -0.39; H 0.02 3.05 0.41; C 1.28 1.77 -0.95; H 2.29 2.03 -0.61; C 0.96 0.85 -1.93; H 1.66 0.27 -2.53; C 1.23 -0.09 1.54; O 1.96 -0.10 2.43; C -1.62 -0.94 0.76; O -2.55 -1.41 1.22; C 0.73 -1.96 -0.20; O 1.25 -2.96 -0.13; H -0.47 0.69 1.45; I -1.49 -2.57 -2.41; H -0.90 -0.32 -1.89"}], "lowest_complexes_found": [{"what": "the products' complex", "enthalpy_over_the_free_reactants_at_298_K_kJ_mol": {"ωB97M-V": 24.8, "PW6B95-D3(BJ)": 26.9, "PBE0-D3(BJ)": 22.8, "r²SCAN-D4": 33.7, "range": "10.9 kJ/mol, 40% of their mean size", "signs": "agree"}, "entropy_at_298_K_J_mol_K": -155.2, "parting": ["Mo–C 2.24 Å, order 0.57; summed over that group's 5 donor atoms, 2.51", "H–I 2.78 Å, order 0.00"], "forming": ["Mo–I 2.82 Å, order 0.91", "H–C 1.10 Å, order 0.94"], "charge_on_the_first_reactants_atoms_e": 0.25}]}], "rates": {"°C": [100, 200, 300, 400], "log10_rate_constant_cm3_per_molecule_and_s": {"ωB97M-V": [-32.9, -28.8, -26.1, -24.2], "PW6B95-D3(BJ)": [-32.2, -28.3, -25.7, -23.9], "PBE0-D3(BJ)": [-31.6, -27.8, -25.3, -23.5], "r²SCAN-D4": [-31.5, -27.7, -25.2, -23.5], "range": [1.4, 1.1, 0.9, 0.7]}, "ωB97M-V_log10_chance_per_collision": [-23.3, -19.2, -16.6, -14.7], "ωB97M-V_limited_at_300_°C_by": "a saddle", "ωB97M-V_tunnelling_factor_at_the_highest_saddle": [1.0, 1.0, 1.0, 1.0]}, "run_times": ["search over shapes, conformers and spins, with the learned potential OrbMol-v2, 4 runs (2 to 18 atoms): 7 to 160 s each on 4 vCPUs (AMD EPYC, Intel Xeon).", "ωB97X-D3(BJ) relaxations and vibrations, and single points in four functionals, in PySCF, 2 runs (9 to 18 atoms): 2,055 to 3,299 s each on 8 vCPUs (AMD EPYC).", "ωB97X-D3(BJ) relaxations and vibrations, and single points in four functionals, in PySCF, 2 runs (2 to 11 atoms): 11 to 154 s each on 4 vCPUs (AMD EPYC).", "search for a reaction's path, with the learned potential OrbMol-v2, 2 runs (20 atoms): 713 to 905 s each on 16 vCPUs (AMD EPYC).", "ωB97X-D3(BJ) saddle search and vibrations, and single points in four functionals, in PySCF (20 atoms): 5,248 s on 16 vCPUs (AMD EPYC).", "ωB97X-D3(BJ) relaxation of a complex, its vibrations, and single points in four functionals, in PySCF (20 atoms): 3,092 s on 16 vCPUs (AMD EPYC)."]}